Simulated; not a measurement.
{"material": "Fm-3m PbSe(100) on I4/mmm Ca₄As₂O(001)", "family": "junctions of semiconductors and insulators", "design": {"substrate": "Ca4As2O", "film": "PbSe", "fit": 1}, "method": "One abrupt interface between two stoichiometric slabs in vacuum, at 0 K, with the film strained to the substrate. Indices are on the axes of each space group's standard setting. Each crystal was relaxed beforehand in r²SCAN+rVV10 in VASP. The learned potential PET-MAD ranked its faces and endings, and with D3 chose the arrangement, and but for magnetic metals and some other magnets set the film's thinning and inner displacements and each slab's far face, which DFT holds as they are. r²SCAN+rVV10 in our DFT code (PAW, 480 eV, dipole correction) relaxed up to 6 Å on each side of the interface, and the same atoms of each slab alone, for up to three pairs of endings. The values are those of the pair with the highest work of separation less the cost of its two cuts, which is the potential's less what the bare slabs gain in DFT. Band edges are those of the unstrained bulk crystals in HSE06, plus any spin–orbit shift, lined up by the atoms' potentials in each slab's middle, and followed to the interface along any field there. The spin–orbit shifts of PbSe are HSE06's own, on that build. They're how far the whole zone's edges move, against the mean potential, when the coupling is turned on. The spin–orbit shifts of Ca₄As₂O are from r²SCAN in VASP.", "check_against_measurements": {"summary": "The valence offsets were compared with published measurements on 103 pairs, whatever face was measured, and the conduction offsets on 40, many of them derived from measured gaps. They were 0.91 and 0.93 eV off (root mean square). Half of the valence offsets were within 0.38 eV, but 19 missed by over 1 eV, and the worst by 3.9 eV. Sorted afterwards, those with a face that is said to be made neutral by a partly filled plane, or with a warning of a field, did no better than predicting no change, and those with a gap of over 6 eV were about 1.2 eV off. The work and the dipole are unchecked. About a fifth of the library was added after this comparison: most of its magnets, ordered alloys and semimetals, every crystal of over 24 atoms, and those with Pr, Nd or a noble gas.", "properties": {"valence offset": {"bar": "missed, with a mean error in a change of 0.92 eV, against a bar of 0.35 and 1.76 for predicting no change", "least_change_taken_as_resolved": "0.95 eV"}, "conduction offset": {"bar": "missed, with a mean error in a change of 0.70 eV, against a bar of 0.35 and 1.42 for predicting no change", "least_change_taken_as_resolved": "0.95 eV"}}}, "known_limit": "Our DFT code often warns that a k-mesh, which is shifted off Γ, lacks the crystal's symmetry. For 107 bulk crystals with that warning, the HSE06 gaps were within 0.1 eV of VASP's. Its effect on the slabs is untested.", "warnings": ["Nothing tests how far the two crystals would react in time, or whether this interface could be grown. Other faces, endings or oxygen contents can give very different values."], "caution": "Some of these results are doubtful; see the notes after them.", "substrate": {"formula": "Ca4As2O", "space_group": "I4/mmm", "lattice_lengths_A": [4.53, 4.53, 15.358], "face": "(001)", "cells_in_the_ending": 1, "outer_planes_before_relaxing": "Ca, As at 0.5 Å, Ca₂O at 2.6 Å", "on_the_relaxed_bare_face": "each element's outermost atom lies at a depth of 0.0 Å for Ca, 0.4 Å for As and 2.5 Å for O", "hse06_gap_eV": 1.86, "r2scan_rvv10_gap_without_spin_orbit_coupling_eV": 1.55, "spin_orbit_coupling_included": true, "bare_ionisation_energy_eV": 3.9, "bare_electron_affinity_eV": 2.04}, "film": {"formula": "PbSe", "space_group": "Fm-3m", "lattice_lengths_A": [6.145, 6.145, 6.145], "face": "(100)", "cells_in_the_ending": 1, "outer_planes_before_relaxing": "PbSe, PbSe at 3.1 Å", "on_the_relaxed_bare_face": "each element's outermost atom lies at a depth of 0.0 Å for Se and 0.0 Å for Pb", "note": "The lattice lengths are the unstrained crystal's, and the bare levels the strained film's.", "hse06_gap_eV": 0.15, "r2scan_rvv10_gap_without_spin_orbit_coupling_eV": 0.57, "spin_orbit_coupling_included": true, "bare_ionisation_energy_eV": 4.66, "bare_electron_affinity_eV": 4.51}, "fit": "1 cell of PbSe(100) on 1 of Ca₄As₂O(001), with [01-1] along [010], in 20.5 Å² and 37 atoms; the film is strained by +4.3% and +4.3% in the plane and −1.2% along its normal", "values": {"valence_offset_eV": 0.69, "conduction_offset_eV": -1.01, "work_of_separation_J_per_m2": 1.12, "shortest_distance_across_A": 2.79, "interface_dipole_eV": 1.45, "alignment": "straddling (type I), with the lower conduction edge in PbSe and the higher valence edge in PbSe"}, "standard_errors": {}, "definitions": {"valence_offset_eV": "The film's valence edge less the substrate's.", "conduction_offset_eV": "The film's conduction edge less the substrate's.", "work_of_separation_J_per_m2": "The energy to part the interface into two relaxed slabs, with the film still strained.", "shortest_distance_across_A": "The shortest distance between an atom of the substrate and one of the film.", "interface_dipole_eV": "How far joining raises the film's levels against the substrate's, from where a common vacuum level puts them."}, "search": ["the learned potential PET-MAD, with D3's dispersion, relaxed 32 placings, and has a work of separation of 1.14 J/m² for this one", "Ca₄As₂O ends, before relaxing and in one cell of its face, in Ca, As at 0.5 Å, Ca₂O at 2.6 Å", "PbSe ends, before relaxing and in one cell of its face, in PbSe, PbSe at 3.1 Å"], "other_endings": [], "bonding": "shortest distance across 2.79 Å (Se–Ca, the film's atom first); contacts within 1.17 times their covalent radii and 0.7 Å of both atoms' shortest: Se–Ca 4.9 per nm² at 2.79 Å", "structure": {"cell_A": [[4.53, 0.0, 0.0], [0.0, 4.53, 0.0], [0.0, 0.0, 57.6]], "symbols": "Ca As Ca Ca O As Ca Ca As Ca Ca O As Ca Ca As Ca Ca O As Ca Pb Se Pb Se Pb Se Pb Se Pb Se Pb Se Pb Se Pb Se", "substrate_atoms": 21, "positions_from_the_learned_potential_A": [[0.0, 0.0, 6.55], [2.26, 2.26, 6.96], [2.26, 0.0, 9.07], [4.53, 2.27, 9.07], [4.53, 4.53, 9.02], [2.27, 2.27, 11.17], [0.0, 0.0, 11.7], [2.27, 2.27, 14.11], [0.0, 0.0, 14.64], [0.0, 2.27, 16.75], [2.27, 0.0, 16.75], [2.27, 2.27, 16.75], [4.53, 4.53, 18.85], [2.27, 2.27, 19.38], [0.0, 0.0, 21.79], [2.27, 2.27, 22.32], [2.26, 0.0, 24.39], [4.53, 2.26, 24.4], [0.0, 4.53, 24.42], [2.27, 2.27, 26.51], [0.01, 4.52, 26.95], [0.07, 0.07, 51.02], [2.28, 2.01, 51.05], [2.3, 2.17, 48.19], [0.01, 4.35, 48.19], [0.04, 4.44, 44.96], [2.31, 2.18, 44.96], [2.31, 2.18, 41.92], [0.04, 4.44, 41.92], [0.04, 4.44, 38.88], [2.31, 2.18, 38.88], [2.31, 2.18, 35.85], [0.04, 4.44, 35.85], [0.02, 0.06, 32.81], [2.32, 2.05, 32.8], [2.25, 2.29, 29.58], [0.05, 4.36, 29.75]], "relaxed_positions_A": [[0.0, 0.0, 6.55], [2.26, 2.26, 6.96], [2.26, 0.0, 9.07], [4.53, 2.27, 9.07], [4.53, 4.53, 9.02], [2.27, 2.27, 11.17], [0.0, 0.0, 11.7], [2.27, 2.27, 14.11], [0.0, 0.0, 14.64], [0.0, 2.27, 16.75], [2.27, 0.0, 16.75], [2.27, 2.27, 16.75], [4.53, 4.53, 18.85], [2.27, 2.27, 19.38], [0.0, 0.0, 21.79], [2.27, 2.27, 22.32], [2.27, -0.0, 24.4], [4.53, 2.26, 24.4], [0.0, 4.53, 24.39], [2.27, 2.26, 26.53], [0.0, 4.52, 26.99], [0.05, 0.07, 51.04], [2.27, 2.01, 51.06], [2.29, 2.17, 48.2], [0.0, 4.35, 48.2], [0.03, 4.45, 44.97], [2.3, 2.18, 44.97], [2.3, 2.18, 41.93], [0.03, 4.45, 41.93], [0.03, 4.45, 38.9], [2.3, 2.18, 38.9], [2.3, 2.18, 35.86], [0.03, 4.45, 35.86], [0.02, 0.06, 32.85], [2.3, 2.08, 32.81], [2.27, 2.3, 29.64], [0.03, 4.35, 29.78]], "largest_force_eV_per_A": 0.071}, "notes_on_the_results": {"warnings": ["In the slab of PbSe, the elements' potentials have shifted from the bulk's by amounts that differ by 0.30 eV, and their mean places its edges.", "Spin–orbit coupling may close or invert PbSe's gap, so its edges may be out by a few tenths of an eV.", "The comparison with measurements had no search of the whole zone, and took every spin–orbit shift from r²SCAN, so it doesn't test how the edges of PbSe are found here."]}, "run_times": ["structure search with the learned potential PET-MAD and D3 (37 atoms): 107 s on 16 vCPUs (AMD EPYC).", "r²SCAN+rVV10 potentials and edges of a bulk crystal in our DFT code, 2 runs (2 to 7 atoms): 4 to 5 s each on 16 vCPUs (AMD EPYC).", "HSE06 band edges of a bulk crystal in our DFT code, 2 runs (2 to 7 atoms): 6 to 9 s each on 16 vCPUs (AMD EPYC).", "r²SCAN+rVV10 relaxation of a slab in our DFT code, 3 runs (16 to 37 atoms): 17 to 122 s each on 16 vCPUs (AMD EPYC, Intel Xeon).", "r²SCAN+rVV10 single point of a slab in our DFT code, 3 runs (16 to 37 atoms): 12 to 52 s each on 16 vCPUs (AMD EPYC).", "HSE06 band edges of Ca₄As₂O, at listed points and over the zone, in our DFT code (7 atoms): 11 s on 16 vCPUs (AMD EPYC).", "HSE06 band edges of PbSe, at listed points and over the zone, in our DFT code (2 atoms): 9 s on 16 vCPUs (Intel Xeon).", "HSE06 band edges of PbSe over the zone, without and with spin–orbit coupling, each started from r²SCAN, in our DFT code (2 atoms): 41 s on 16 vCPUs (Intel Xeon)."]}